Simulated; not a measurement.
{"formula": "Nb2V3Ni", "space_group": "P6_3/mmc", "property": "plasma frequency and Fermi velocity", "method": {"name": "r²SCAN", "program": "Our DFT code and BoltzTraP2 26.3.1", "known_error": "In our tests on 28 metals, its plasma frequencies missed the measured ones by 13% in the median and were mostly too high, most of all in the magnets Fe and FeSn, at 1.7 and 2.6 times the measured."}, "notes": ["BoltzTraP2 interpolated the bands from 1596 irreducible k-points. The sums over the Fermi surface are at 300 K, without spin–orbit coupling. The plasma frequency is Drude's, unscreened. All electrons are taken to have one mean free path λ, which isn't calculated. Correlations that make electrons heavier are left out."], "structure": {"cell": {"a": 4.93, "c": 8.249}, "sites": [["Nb", "4f", "1/3", "2/3", 0.0583], ["V", "6h", 0.8297, 0.6594, 0.25], ["Ni", "2a", 0, 0, 0]], "relaxed_in": "r²SCAN", "starting_structure": "a guess, made by putting other elements into another crystal's structure, and relaxing or resizing it with learned potentials"}, "values": {"plasma_frequency_eV": 3.26, "rms_fermi_velocity_1e5_m_per_s": 2.24, "resistivity_times_mean_free_path_1e-16_ohm_m2": 11.5, "lowest_plasma_frequency_eV": 3.06, "highest_plasma_frequency_eV": 3.64, "resistivity_times_mean_free_path_along_best_axis_1e-16_ohm_m2": 9.64, "resistivity_times_mean_free_path_along_worst_axis_1e-16_ohm_m2": 12.8}, "ground_state": {"method": "r²SCAN", "program": "our DFT code", "energy_above_hull_meV_per_atom": 23, "magnetic_order": "none"}, "repeats": [{"of": "a sum over the Fermi surface", "report": ["Fermi surface at 300 K, on the structure that our DFT code relaxed, by BoltzTraP2 on VASP's bands in r²SCAN without spin–orbit coupling.", "The plasma frequency is 3.08 eV in the ab plane and 3.65 along c, with a root mean square of 3.28. The root-mean-square velocity is 2.25 × 10⁵ m/s. On its own k-mesh and at 300 K, this sum has 1.17 states per eV and atom at the Fermi level.", "With one mean free path for all electrons, the resistivity times that path is 12.8 × 10⁻¹⁶ Ω m² in the ab plane and 9.53 along c, with a harmonic mean of 11.5.", "Each run chooses its own uniform k-mesh, which here has 89,888 points, so part of any difference from another run may be the mesh's."], "run_times": {"this_calculation": ["BoltzTraP2, band interpolation and Boltzmann transport, 5 runs (12 atoms, 10 bands): from 4 s (240 irreducible k-points) to 27 s (1,596 irreducible k-points) on 4 vCPUs (AMD EPYC), summing to 52 s.", "BoltzTraP2, band interpolation and Boltzmann transport (12 atoms, 10 bands, 4,437 irreducible k-points): 2.2 min on 32 vCPUs (AMD EPYC)."]}}], "notes_on_the_results": {"notes": ["The plasma frequency is 3.06 eV in the ab plane and 3.64 along c, with a root mean square of 3.26. On their own k-mesh, these sums have 1.18 states per eV and atom at the Fermi level.", "The resistivity times λ is 12.8 × 10⁻¹⁶ Ω m² in the ab plane and 9.64 along c, with a harmonic mean of 11.5."]}, "run_times": {"this_property": ["Our DFT code, r²SCAN single point with band energies (12 atoms, 320 k-points, bands at 56 k-points): 19 s on 4 vCPUs (AMD EPYC).", "Our DFT code, r²SCAN single point with band energies, 9 runs (12 atoms, 320 k-points): from 8 s (bands at 105 k-points) to 28 s (bands at 798 k-points) on 16 vCPUs (AMD EPYC), summing to 3.0 min.", "BoltzTraP2, band interpolation and Boltzmann transport, 5 runs (12 atoms, 10 bands): from 6 s (56 irreducible k-points) to 28 s (1,596 irreducible k-points) on 4 vCPUs (AMD EPYC), summing to 55 s.", "Together these used 53 vCPU-minutes."]}}